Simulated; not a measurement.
{"property": "nucleation of a metal on a surface: a small cluster, flat against heaped", "metal": "Cu", "atoms": 2, "substrate": "bare TiC(100)", "series": ["Cu clusters on bare TiC(100), by the number of atoms", "Clusters of 2 atoms on bare TiC(100), by the metal", "Clusters of 2 Cu atoms, by the substrate"], "slab": "The slab was cut from the bulk crystal, with 4 atomic layers. The lowest 2 are held at the bulk's places. Its cell has 104 atoms. ", "method": "Plane-wave PAW DFT, with a dipole correction, a 3×3 k-mesh and 0.15 eV of Gaussian smearing, from which the energies are extrapolated to none. r²SCAN+rVV10 (cutoff 450 eV) chose the structures. RPBE (420 eV) and PBEsol (420 eV) relaxed those again wherever they give a value, with no wider search. All are on r²SCAN+rVV10's lattice. In the DFT code each final energy had a search for lower electronic states with collinear spins, which doesn't try every magnetic order. There is no spin–orbit, zero-point or thermal term, and no vibrations were calculated. The free atom is in each method's lowest state, which needn't be the real atom's.", "search": "The learned potentials PET-MAD-S v1.6.0 and PET-OMat-S v1.0.0 (with D3) and a third one relaxed 350 random, grown and altered starts, and any that split or came within 4.3 Å of its periodic image was dropped. r²SCAN+rVV10 at 450 eV on a 2×2 k-mesh shifted off Γ began to relax 7 of their low structures, and went on with 4, of which 3 had the full settings. A potential also chose some of the relaxations' steps, but every structure here ends on DFT's own forces (at most 0.06 eV/Å, or 0.08 in the other relaxed methods).", "definitions": "A cluster is heaped if an atom sits on top of others, or stands over 1.2 Å above one and clearly further from the slab, so an upright one counts. Any other is called flat, and can be tilted, puckered or even three-dimensional. Either may be a saddle. One under which a bond of the slab has parted counts apart, as reacted. Reactions, alloying and defects weren't searched for. But for their difference, the energies are of the lower of flat and heaped, and a positive binding is a gain.", "known_errors": "This method missed our own marks against measurements. In r²SCAN+rVV10, dimers' binding on metals had a median error of 47% (0.09 eV; always guessing the measured median gives 34%), too strong in 6 of 14, with the right sign in 10 of 11 changes over 0.1 eV. Lone atoms' binding, nearly all on metals, had a median error of 26% (0.53 eV; always guessing the measured median gives 15%), too strong in 21 of 26, with the right sign in 48 of 62 changes over 0.1 eV. Whether the flat cluster of six is the lower gave the observed wetting in 50 of 59 pairs, and wrongly said 'wets' in 9 and 'does not wet' in 0, while guessing that metals alone are wetted gets 50. No nitride, silica or passivated face was among these. A search of twice the effort from another seed, on 25 random pairs of this sort, ended over 0.1 eV lower for 8 of 129 structures and as much higher for 1 (by at most 1.2 eV, or 11% of that one's binding against free atoms). It found 6 forms that the first hadn't, and missed 3. With a denser mesh (and a metal one layer thicker) or a wider sheet, the binding per atom of 12 clusters of four against free atoms moved by at most 0.09 eV (2%). Heaped less flat moved by at most 0.11 eV (10% of its mean size), but for one case whose new search missed the lowest heap, by 2.0 eV.", "energies_eV": {"heaped less flat, for the whole cluster (positive if flat is lower)": {"r²SCAN+rVV10": 1.21, "RPBE": 0.57}, "binding per atom, against lone adatoms": {"r²SCAN+rVV10": 0.38, "RPBE": 0.3, "PBEsol": 0.36}, "binding of the last atom, against a lone adatom": {"r²SCAN+rVV10": 0.76, "RPBE": 0.6, "PBEsol": 0.72}, "energy per atom over the bulk metal": {"r²SCAN+rVV10": 1.14, "RPBE": 0.94, "PBEsol": 1.09}, "binding per atom, against free atoms": {"r²SCAN+rVV10": 3.0, "RPBE": 2.1, "PBEsol": 2.99}}, "agreement_on_the_sign": {"heaped less flat, for the whole cluster (positive if flat is lower)": "all 2 methods agree", "binding per atom, against lone adatoms": "all 3 methods agree"}, "changes_of_form": ["In PBEsol the heaped cluster became flat."], "structures_in_r²SCAN+rVV10": {"surface_cell_ang": [[11.02, 0.0], [0.0, 11.02]], "flat": {"shape": "a line", "raised_atoms": 0, "distances_between_neighbours_ang": [2.34], "each_atom's_nearest_in_the_slab_ang": ["C 1.88", "C 1.88"], "heights_over_the_clean_slab's_highest_atom_but_H_ang": [1.85, 1.85], "largest_move_of_a_slab_atom_but_H_ang": 0.06, "bader_charge_e": 0.14, "atoms'_Hirshfeld_moments_muB": [-0.3, -0.3], "moment_of_the_cell_muB": -0.9, "work_function_eV": 4.25, "binding_within_the_cluster_lifted_off_and_frozen_eV": 2.16, "binding_of_that_frozen_cluster_to_the_slab_eV": 3.84, "distance_to_its_periodic_image_ang": 9.2, "atoms_from_its_middle_ang": ["Cu -0.65 -0.97 0.00", "Cu 0.65 0.97 0.00"], "nearest_slab_atoms_ang": ["C 0.88 1.32 -1.84", "C -0.88 -1.32 -1.84", "Ti 1.32 -0.88 -1.95", "Ti -1.32 0.88 -1.95", "Ti -0.43 -3.42 -1.96", "Ti 0.43 3.42 -1.96", "Ti 2.99 1.71 -1.96", "Ti -2.99 -1.71 -1.96"]}, "heaped": {"shape": "a line", "raised_atoms": 1, "distances_between_neighbours_ang": [2.21], "each_atom's_nearest_in_the_slab_ang": ["Ti 3.97", "C 1.88"], "heights_over_the_clean_slab's_highest_atom_but_H_ang": [3.69, 1.83], "largest_move_of_a_slab_atom_but_H_ang": 0.04, "bader_charge_e": -0.09, "atoms'_Hirshfeld_moments_muB": [0.0, 0.0], "moment_of_the_cell_muB": 0.0, "work_function_eV": 4.65, "binding_within_the_cluster_lifted_off_and_frozen_eV": 2.26, "binding_of_that_frozen_cluster_to_the_slab_eV": 2.53, "distance_to_its_periodic_image_ang": 10.4, "atoms_from_its_middle_ang": ["Cu -0.43 -0.42 0.93", "Cu 0.43 0.42 -0.93"], "nearest_slab_atoms_ang": ["C 0.63 0.63 -2.79", "Ti -1.54 0.18 -2.84", "Ti 1.04 -1.54 -2.85", "Ti 0.19 2.75 -2.87", "Ti 2.75 1.04 -2.87", "C -1.09 -1.95 -2.78"]}}, "lone_adatom": {"binding_against_the_free_atom_eV": {"r²SCAN+rVV10": 2.62, "RPBE": 1.8, "PBEsol": 2.63}, "in_r²SCAN+rVV10": {"each_atom's_nearest_in_the_slab_ang": ["C 1.82"], "heights_over_the_clean_slab's_highest_atom_but_H_ang": [1.84], "largest_move_of_a_slab_atom_but_H_ang": 0.04, "bader_charge_e": 0.19, "atoms'_Hirshfeld_moments_muB": [0.0], "moment_of_the_cell_muB": 0.0, "work_function_eV": 3.9}}, "free_atom's_unpaired_electrons": {"r²SCAN+rVV10": 1.0, "RPBE": 1.0, "PBEsol": 1.0}, "bulk_metal_cohesive_energy_eV": {"r²SCAN+rVV10": 4.14, "RPBE": 3.04, "PBEsol": 4.08}, "clean_slab_in_r²SCAN+rVV10": {"work_function_eV": 4.5}, "run_times": ["relaxations with a learned potential, and not DFT, 5 runs (105 to 106 atoms): 1 to 11 s each on one shared H100.", "search for a cluster's structures on the learned potential PET-MAD-S v1.6.0, 2 runs (105 to 106 atoms): 171 to 458 s each on 8 vCPUs (AMD EPYC).", "search for a cluster's structures on the learned potential PET-OMat-S v1.0.0, 2 runs (105 to 106 atoms): 141 to 306 s each on 8 vCPUs (AMD EPYC).", "r²SCAN+rVV10 points of a first look at a cluster, in the DFT code, 3 runs (105 to 106 atoms): 64 to 81 s each on 8 vCPUs (AMD EPYC).", "r²SCAN+rVV10 points of a first look at a cluster (first steps chosen on PET-MAD-S v1.6.0, corrected to them), in the DFT code, 5 runs (105 to 106 atoms): 77 to 201 s each on 8 vCPUs (AMD EPYC, Intel Xeon).", "r²SCAN+rVV10 points of a first look at a cluster (first steps chosen on PET-OMat-S v1.0.0, corrected to them), in the DFT code, 5 runs (105 to 106 atoms): 74 to 169 s each on 8 vCPUs (AMD EPYC, Intel Xeon).", "r²SCAN+rVV10 points that relax a cluster (first steps chosen on PET-MAD-S v1.6.0, corrected to them), in the DFT code (106 atoms): 446 s on 8 vCPUs (Intel Xeon).", "r²SCAN+rVV10 points that relax a cluster, with the search for lower states, in the DFT code (106 atoms): 773 s on 32 vCPUs (AMD EPYC).", "r²SCAN+rVV10 points that relax a cluster, with the search for lower states (first steps chosen on PET-MAD-S v1.6.0, corrected to them), in the DFT code, 2 runs (105 to 106 atoms): 286 to 462 s each on 32 vCPUs (AMD EPYC, Intel Xeon).", "r²SCAN+rVV10 points that relax a cluster, with the search for lower states (first steps chosen on PET-OMat-S v1.0.0, corrected to them), in the DFT code (106 atoms): 574 s on 32 vCPUs (Intel Xeon).", "RPBE points that relax a cluster, with the search for lower states, in the DFT code (106 atoms): 267 s on 32 vCPUs (AMD EPYC).", "PBEsol points that relax a cluster, with the search for lower states, in the DFT code (106 atoms): 341 s on 32 vCPUs (AMD EPYC).", "r²SCAN+rVV10 single points of a cluster lifted off its slab, with the search for lower states, in the DFT code, 2 runs (2 atoms): 38 to 49 s each on 8 vCPUs (AMD EPYC, Intel Xeon).", "RPBE points that relax a cluster, with the search for lower states (first steps chosen on PET-MAD-S v1.6.0, corrected to them), in the DFT code, 2 runs (105 to 106 atoms): 131 to 236 s each on 32 vCPUs (AMD EPYC).", "PBEsol points that relax a cluster, with the search for lower states (first steps chosen on PET-MAD-S v1.6.0, corrected to them), in the DFT code, 2 runs (105 to 106 atoms): 135 to 392 s each on 32 vCPUs (AMD EPYC).", "r²SCAN+rVV10 relaxation of a clean slab (104 atoms): 403 s on 16 vCPUs (AMD EPYC).", "test of whether clusters break a slab's bonds, on the learned potential PET-MAD-S v1.6.0 (108 atoms): 103 s on 4 vCPUs (Intel Xeon).", "test of whether clusters break a slab's bonds, on the learned potential PET-OMat-S v1.0.0 (108 atoms): 66 s on 4 vCPUs (Intel Xeon).", "drawing of a cluster's random starts, 14 runs (105 to 110 atoms): 2 to 3 s each on 4 vCPUs (AMD EPYC).", "RPBE relaxation of a clean slab, 2 runs (104 atoms): 24 to 392 s each on 16 vCPUs (AMD EPYC).", "PBEsol relaxation of a clean slab, 2 runs (104 atoms): 23 to 453 s each on 16 vCPUs (AMD EPYC).", "r²SCAN+rVV10 single point of a clean slab, with the search for lower states, in the DFT code (104 atoms): 398 s on 16 vCPUs (AMD EPYC).", "r²SCAN+rVV10 states of a free atom in the DFT code (1 atoms): 31 s on 8 vCPUs (AMD EPYC).", "r²SCAN+rVV10 relaxation of a bulk metal in the DFT code (1 atoms): 8 s on 8 vCPUs (AMD EPYC).", "RPBE single point of a clean slab, with the search for lower states, in the DFT code (104 atoms): 231 s on 16 vCPUs (AMD EPYC).", "RPBE states of a free atom in the DFT code (1 atoms): 11 s on 8 vCPUs (AMD EPYC).", "RPBE relaxation of a bulk metal in the DFT code (1 atoms): 6 s on 8 vCPUs (AMD EPYC).", "PBEsol single point of a clean slab, with the search for lower states, in the DFT code (104 atoms): 243 s on 16 vCPUs (AMD EPYC).", "PBEsol states of a free atom in the DFT code (1 atoms): 11 s on 8 vCPUs (AMD EPYC).", "PBEsol relaxation of a bulk metal in the DFT code (1 atoms): 7 s on 8 vCPUs (AMD EPYC)."]}